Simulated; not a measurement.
{"property": "segregation of a dopant, solute or vacancy to a planar fault", "host": "CdTe", "host_structure": "zinc-blende", "fault": "intrinsic stacking fault on (1 1 1)", "guest": "Se on a site of Te, neutral", "series": ["Guests on sites of Te at the intrinsic stacking fault on (1 1 1) in zinc-blende CdTe"], "definition": "A segregation energy is that of the cell with the guest at a site, less that with it at the reference, 8.1 Å from the fault's middle. A negative one means that the fault binds the guest. The record is for this charge alone, which needn't be the stable one.", "method": "r²SCAN, with plane waves and PAW, in a fixed periodic cell of 120 sites, in which the faults lie 19 Å apart and the guest 16.1 Å from its images. The learned potential PET-MAD, which knows no charge, relaxed 20 starts, with the guest or its neighbours pushed off each site. r²SCAN relaxed every atom, from each ideal site, shaken and without symmetry. The plane waves faded out smoothly about a cutoff of 450 eV, with Gaussian smearing of 0.01 eV, and energies are taken to zero width. The k-mesh was 2×2×1, shifted off Γ. The DFT code's search for lower electronic states ran on each final structure, and included magnetic ones. HSE06 and PBEsol repeated the main sites as single points on r²SCAN's structures, at 300 and 300 eV. The structures were scaled by 0.990 for PBEsol, which brings the pure host to that functional's own volume. There is no spin–orbit coupling, and no vibration or temperature. Neighbours are listed out to 3.46 Å, or to 1.22 times the nearest one's distance if that is more.", "known_errors": "No segregation energy has been checked against a measurement. Wider or longer cells moved ten guests' energies by 0.003 eV (3%) on average, and at most by 0.019. A search with about three times the starts, and harder shakes, changed one of 32 cases drawn at random by over 0.01 eV: an interstitial H, by 0.08. None of those guests had a lone pair.", "segregation_energy_on_the_site_nearest_the_fault's_middle_eV": {"r2SCAN": 0.0, "HSE06": -0.001, "PBEsol": 0.001}, "agreement": "Every method is within 0.01 of zero.", "lowest_site_near_the_fault": {"height_ang": 3.32, "segregation_energy_eV": {"r2SCAN": -0.001, "HSE06": -0.002, "PBEsol": -0.001}}, "sites": [{"height_ang": -0.48, "segregation_energy_eV": {"r2SCAN": 0.0, "HSE06": -0.001, "PBEsol": 0.001}, "r2SCAN": {"without_the_guest": {"stacking": "hexagonal", "neighbours_ang": "4 Cd at 2.842", "bader_charge_e": -0.63}, "neighbours_ang": "3 Cd at 2.697, 1 Cd at 2.701", "move_off_the_site_ang": 0.01, "bader_charge_e": -0.82, "gap_on_a_mesh_that_misses_the_band_edges_eV": 2.14}}, {"height_ang": 3.32, "segregation_energy_eV": {"r2SCAN": -0.001, "HSE06": -0.002, "PBEsol": -0.001}, "r2SCAN": {"without_the_guest": {"stacking": "hexagonal", "neighbours_ang": "4 Cd at 2.841", "bader_charge_e": -0.62}, "neighbours_ang": "4 Cd at 2.697", "move_off_the_site_ang": 0.0, "bader_charge_e": -0.82, "gap_on_a_mesh_that_misses_the_band_edges_eV": 2.13}}, {"height_ang": -4.27, "segregation_energy_eV": {"r2SCAN": 0.002}, "r2SCAN": {"without_the_guest": {"stacking": "cubic", "neighbours_ang": "4 Cd at 2.841", "bader_charge_e": -0.62}, "neighbours_ang": "4 Cd at 2.697", "move_off_the_site_ang": 0.01, "bader_charge_e": -0.82, "gap_on_a_mesh_that_misses_the_band_edges_eV": 2.1}}, {"height_ang": 7.11, "segregation_energy_eV": {"r2SCAN": 0.001}, "r2SCAN": {"without_the_guest": {"stacking": "cubic", "neighbours_ang": "4 Cd at 2.839", "bader_charge_e": -0.62}, "neighbours_ang": "4 Cd at 2.696", "move_off_the_site_ang": 0.0, "bader_charge_e": -0.82, "gap_on_a_mesh_that_misses_the_band_edges_eV": 2.09}}, {"height_ang": -8.06, "role": "the reference", "stands_at_eV": 0.0, "r2SCAN": {"without_the_guest": {"stacking": "cubic", "neighbours_ang": "4 Cd at 2.839", "bader_charge_e": -0.62}, "neighbours_ang": "4 Cd at 2.696", "move_off_the_site_ang": 0.0, "bader_charge_e": -0.82, "gap_on_a_mesh_that_misses_the_band_edges_eV": 2.08}}], "change_in_the_fault's_energy_for_each_percent_of_those_sites_mJ_per_m2": {"about": "It's an estimate for dilute guests spread at random, with no segregation. One part sums the energies on the 3 atomic planes of Te nearest the fault, and is uncertain by about 0.1, from the reference alone. The other is from the fault's own stress, as each per cent changes the lattice by −0.066%, taken as alike along all axes.", "r2SCAN": -0.1, "its_parts": {"from_the_sites": 0.0, "from_the_lattice": -0.1}}, "relaxation_volume_at_the_reference_from_the_cell's_pressure_r2SCAN_ang3": -13.9, "clean_fault_r2SCAN": {"energy_mJ_per_m2": 9.3, "expansion_along_the_normal_ang": 0.017, "volume_for_each_site_ang3": 35.28}, "perfect_crystal_r2SCAN": {"space_group": "F-43m (216)", "unstrained_cell_to_which_the_indices_refer": {"a_ang": 6.558, "b_ang": 6.558, "c_ang": 6.558, "alpha": 90.0, "beta": 90.0, "gamma": 90.0}, "bulk_modulus_at_fixed_shape_and_sites_GPa": 40, "unstrained_gap_eV": 1.17}, "structures_r2SCAN": {"about": "The atoms are those nearest the guest, in Å from it, with z along the fault's normal.", "cell_ang": [[13.911, -8.031, 0.0], [0.0, 16.063, 0.0], [0.0, 0.0, 18.946]], "at_a_height_of_-0.48_ang": ["Se 0.000 0.000 0.000", "Cd -0.003 -2.543 0.897", "Cd -2.203 1.269 0.895", "Cd 2.204 1.274 0.898", "Cd -0.004 0.000 -2.701", "Te 4.592 -0.003 -0.004", "Te 2.293 3.980 -0.004", "Te 2.296 -3.977 -0.003", "Te 2.294 1.325 3.753", "Te -2.297 3.978 -0.003", "Te -2.301 -3.978 -0.004", "Te -0.002 -2.653 3.753", "Te -2.299 1.326 3.752", "Te 2.292 1.324 -3.757", "Te -4.596 -0.003 -0.003", "Te -0.001 -2.650 -3.757", "Te -2.297 1.326 -3.758", "Cd -0.004 -0.001 4.763"], "at_the_reference": ["Se 0.000 0.000 0.000", "Cd 0.000 0.000 -2.694", "Cd -2.203 -1.272 0.895", "Cd 2.203 -1.272 0.895", "Cd 0.000 2.543 0.895", "Te -2.297 -1.326 3.744", "Te 2.297 -1.326 3.744", "Te 0.000 2.652 3.744", "Te 2.294 1.324 -3.749", "Te 0.000 -2.648 -3.749", "Te -2.294 1.324 -3.749", "Te 2.296 3.980 0.001", "Te 4.595 -0.001 0.000", "Te -2.299 -3.979 0.001", "Te 2.299 -3.979 0.000", "Te -4.595 -0.001 0.000", "Te -2.296 3.980 0.000"]}, "run_times": ["r²SCAN relaxation of the perfect crystal, in the DFT code (2 atoms): 9 s on 8 vCPUs (AMD EPYC).", "r²SCAN relaxation of a fault, with single points of it and of the perfect crystal, in the DFT code (10 atoms): 30 s on 16 vCPUs (AMD EPYC).", "a search of a guest's sites and forms on the learned potential PET-MAD (120 atoms): 79 s on 16 vCPUs (AMD EPYC).", "r²SCAN runs of the wide cell without a guest, in the DFT code, 2 runs (120 atoms): 73 to 125 s each on 16 vCPUs (AMD EPYC, AMD EPYC 9755).", "r²SCAN relaxation and single point of a guest at one site, in the DFT code, 5 runs (120 atoms): 575 to 810 s each on 16 vCPUs (AMD EPYC 9755, Intel Xeon).", "HSE06 single points on r²SCAN's structures, in the DFT code (120 atoms): 69 s on one H100.", "PBEsol search for the perfect crystal's volume, in the DFT code (2 atoms): 4 s on 8 vCPUs (AMD EPYC).", "PBEsol single points on r²SCAN's structures, in the DFT code, 3 runs (120 atoms): 97 to 190 s each on 16 vCPUs (AMD EPYC, Intel Xeon, Intel Xeon 6975P-C)."]}